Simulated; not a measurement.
{"material": "Fm-3m YN(100) on F-43m ZnS(100)", "family": "junctions of semiconductors and insulators", "design": {"substrate": "ZnS", "film": "YN", "fit": 1}, "method": "One abrupt interface between two stoichiometric slabs in vacuum, at 0 K, with the film strained to the substrate. Indices are on the axes of each space group's standard setting. Each crystal was relaxed beforehand in r²SCAN+rVV10 in VASP. The learned potential PET-MAD ranked its faces and endings, and with D3 chose the arrangement, and but for magnetic metals and some other magnets set the film's thinning and inner displacements and each slab's far face, which DFT holds as they are. r²SCAN+rVV10 in our DFT code (PAW, 480 eV, dipole correction) relaxed up to 6 Å on each side of the interface, and the same atoms of each slab alone, for up to three pairs of endings. The values are those of the pair with the highest work of separation less the cost of its two cuts, which is the potential's less what the bare slabs gain in DFT. Band edges are those of the unstrained bulk crystals in HSE06, plus any spin–orbit shift from r²SCAN in VASP, lined up by the atoms' potentials in each slab's middle, and followed to the interface along any field there.", "check_against_measurements": {"summary": "The valence offsets were compared with published measurements on 103 pairs, whatever face was measured, and the conduction offsets on 40, many of them derived from measured gaps. They were 0.91 and 0.93 eV off (root mean square). Half of the valence offsets were within 0.38 eV, but 19 missed by over 1 eV, and the worst by 3.9 eV. Sorted afterwards, those with a face that is said to be made neutral by a partly filled plane, or with a warning of a field, did no better than predicting no change, and those with a gap of over 6 eV were about 1.2 eV off. The work and the dipole are unchecked. About a fifth of the library was added after this comparison: most of its magnets, ordered alloys and semimetals, every crystal of over 24 atoms, and those with Pr, Nd or a noble gas.", "properties": {"valence offset": {"bar": "missed, with a mean error in a change of 0.92 eV, against a bar of 0.35 and 1.76 for predicting no change", "least_change_taken_as_resolved": "0.95 eV"}, "conduction offset": {"bar": "missed, with a mean error in a change of 0.70 eV, against a bar of 0.35 and 1.42 for predicting no change", "least_change_taken_as_resolved": "0.95 eV"}}}, "known_limit": "Our DFT code often warns that a k-mesh, which is shifted off Γ, lacks the crystal's symmetry. For 107 bulk crystals with that warning, the HSE06 gaps were within 0.1 eV of VASP's. Its effect on the slabs is untested.", "warnings": ["Nothing tests how far the two crystals would react in time, or whether this interface could be grown. Other faces, endings or oxygen contents can give very different values."], "caution": "Some of these results are doubtful; see the notes after them.", "substrate": {"formula": "ZnS", "space_group": "F-43m", "lattice_lengths_A": [5.37, 5.37, 5.37], "face": "(100)", "cells_in_the_ending": 2, "outer_planes_before_relaxing": "Zn, S₂ at 1.3 Å, Zn₂ at 2.7 Å", "on_the_relaxed_bare_face": "each element's outermost atom lies at a depth of 0.0 Å for Zn and 0.2 Å for S", "hse06_gap_eV": 3.4, "r2scan_rvv10_gap_without_spin_orbit_coupling_eV": 2.7, "spin_orbit_coupling_included": true, "bare_ionisation_energy_eV": 6.28, "bare_electron_affinity_eV": 2.88}, "film": {"formula": "YN", "space_group": "Fm-3m", "lattice_lengths_A": [4.887, 4.887, 4.887], "face": "(100)", "cells_in_the_ending": 1, "outer_planes_before_relaxing": "YN, YN at 2.4 Å", "on_the_relaxed_bare_face": "each element's outermost atom lies at a depth of 0.0 Å for Y and 0.0 Å for N", "note": "The lattice lengths are the unstrained crystal's, and the bare levels the strained film's.", "hse06_gap_eV": 1.06, "r2scan_rvv10_gap_without_spin_orbit_coupling_eV": 0.55, "spin_orbit_coupling_included": true, "bare_ionisation_energy_eV": 3.74, "bare_electron_affinity_eV": 2.68}, "fit": "5 cells of YN(100) on 4 of ZnS(100), with [031] along [01-1], in 57.7 Å² and 156 atoms; the film is strained by −1.7% and −1.7% in the plane and +0.9% along its normal", "values": {"valence_offset_eV": 0.89, "conduction_offset_eV": -1.45, "work_of_separation_J_per_m2": 1.15, "shortest_distance_across_A": 1.98, "interface_dipole_eV": -1.66, "alignment": "straddling (type I), with the lower conduction edge in YN and the higher valence edge in YN"}, "standard_errors": {}, "definitions": {"valence_offset_eV": "The film's valence edge less the substrate's.", "conduction_offset_eV": "The film's conduction edge less the substrate's.", "work_of_separation_J_per_m2": "The energy to part the interface into two relaxed slabs, with the film still strained.", "shortest_distance_across_A": "The shortest distance between an atom of the substrate and one of the film.", "interface_dipole_eV": "How far joining raises the film's levels against the substrate's, from where a common vacuum level puts them."}, "search": ["the learned potential PET-MAD, with D3's dispersion, relaxed 32 placings of 2 pairs of endings, and has a work of separation of 1.27 J/m² for this one", "ZnS(100) is made neutral by a partly filled outer plane, and ends, before relaxing and in 2 cells of its face, in Zn, S₂ at 1.3 Å, Zn₂ at 2.7 Å", "YN ends, before relaxing and in one cell of its face, in YN, YN at 2.4 Å"], "other_endings": ["in the same DFT with ZnS ending in S, Zn₂ at 1.3 Å, S₂ at 2.7 Å, which ranks 1.07 J/m² behind: valence offset +2.97 eV, conduction offset +0.64 eV, dipole −1.36 eV and work of separation 0.37 J/m², with a bare ionisation energy of 8.08 eV for ZnS and Y–S nearest across (its joined cell's furthest atom, of Zn, moved 0.48 Å; less sure, for charge in r²SCAN's own bands)"], "bonding": "shortest distance across 1.98 Å (N–Zn, the film's atom first); contacts within 1.17 times their covalent radii and 0.7 Å of both atoms' shortest: N–Zn 3.5 per nm² at 1.98 Å, Y–S 8.7 per nm² at 2.92–3.37 Å", "structure": {"cell_A": [[0.0, 7.595, 0.0], [-7.595, 0.0, 0.0], [0.0, 0.0, 56.0]], "symbols": "Zn S S Zn Zn S S Zn Zn S S Zn Zn S S Zn Zn S S Zn Zn S S Zn Zn S S Zn Zn S S Zn Zn S S Zn Zn S S Zn Zn S S Zn Zn S S Zn Zn S S Zn Zn S S Zn Y N Y N Y N Y N Y N Y N Y N Y N Y N Y N Y N Y N Y N Y N Y N Y N Y N Y N Y N Y N Y N Y N Y N Y N Y N Y N Y N Y N Y N Y N Y N Y N Y N Y N Y N Y N Y N Y N Y N Y N Y N Y N Y N Y N Y N Y N Y N Y N Y N Y N", "substrate_atoms": 56, "positions_from_the_learned_potential_A": [[-5.7, 1.9, 7.32], [-0.21, 1.9, 7.52], [-7.39, 5.7, 7.52], [-0.0, 0.0, 8.91], [-0.0, 3.8, 8.91], [-5.7, 3.78, 10.26], [-1.9, 3.82, 10.26], [-5.7, 1.9, 11.62], [-1.9, 1.9, 11.6], [-0.0, 1.9, 12.94], [0.0, 5.7, 12.94], [-3.8, 3.8, 14.29], [0.0, 3.8, 14.29], [-5.7, 3.8, 15.63], [-1.9, 3.8, 15.63], [-5.7, 1.9, 16.97], [-1.9, 1.9, 16.97], [0.0, 1.9, 18.31], [0.0, 5.7, 18.31], [-3.76, 3.8, 19.65], [-0.04, 3.81, 19.65], [-5.7, 3.82, 20.93], [-1.9, 3.82, 21.08], [-1.89, 5.71, 22.48], [-1.92, 1.9, 22.4], [-7.53, 1.53, 23.64], [-7.48, 5.5, 23.76], [-6.83, 3.47, 24.53], [-1.9, 5.7, 7.32], [-4.01, 5.7, 7.52], [-3.59, 1.9, 7.52], [-3.8, 3.8, 8.91], [-3.8, 0.0, 8.91], [-1.9, 7.58, 10.26], [-5.7, 0.02, 10.26], [-1.9, 5.7, 11.62], [-5.7, 5.7, 11.6], [-3.8, 5.7, 12.94], [-3.8, 1.9, 12.94], [0.0, 0.0, 14.29], [-3.8, 0.0, 14.29], [-1.9, 0.0, 15.63], [-5.7, 0.0, 15.63], [-1.9, 5.7, 16.97], [-5.7, 5.7, 16.97], [-3.8, 5.7, 18.31], [-3.8, 1.9, 18.31], [-0.03, 7.59, 19.65], [-3.75, 7.59, 19.64], [-1.9, 7.58, 21.06], [-5.68, 7.56, 20.93], [-5.7, 1.89, 22.17], [-5.68, 5.69, 22.29], [-3.88, 5.9, 23.77], [-3.9, 2.24, 23.65], [-4.67, 0.31, 24.52], [-3.49, 4.91, 48.68], [-1.21, 4.15, 48.63], [-5.76, 5.67, 46.27], [-3.49, 4.92, 46.29], [-3.49, 4.92, 43.8], [-4.25, 2.64, 43.8], [-1.21, 4.16, 41.33], [-3.49, 4.92, 41.33], [-3.49, 4.92, 38.87], [-2.73, 7.2, 38.87], [-5.77, 5.68, 36.4], [-3.49, 4.92, 36.4], [-3.49, 4.92, 33.94], [-4.25, 2.64, 33.94], [-5.77, 5.68, 31.47], [-3.49, 4.92, 31.47], [-3.51, 4.92, 29.03], [-2.75, 7.2, 28.99], [-5.77, 5.68, 26.49], [-3.47, 4.89, 26.76], [-0.45, 6.43, 48.68], [-5.77, 5.67, 48.63], [-2.73, 7.19, 46.27], [-0.45, 6.43, 46.29], [-0.45, 6.44, 43.8], [-1.21, 4.16, 43.8], [-5.77, 5.68, 41.33], [-0.45, 6.44, 41.33], [-0.45, 6.44, 38.87], [-7.28, 1.12, 38.87], [-2.73, 7.2, 36.4], [-0.45, 6.44, 36.4], [-0.45, 6.44, 33.94], [-1.21, 4.16, 33.94], [-2.73, 7.2, 31.47], [-0.45, 6.44, 31.47], [-0.43, 6.44, 29.02], [-7.26, 1.14, 28.97], [-2.67, 7.14, 26.6], [-0.47, 6.46, 26.75], [-1.97, 1.87, 48.68], [-7.29, 1.12, 48.63], [-4.24, 2.64, 46.27], [-1.97, 1.88, 46.29], [-1.97, 1.88, 43.8], [-2.73, 7.2, 43.8], [-7.28, 1.12, 41.33], [-1.97, 1.88, 41.33], [-1.97, 1.88, 38.87], [-1.21, 4.16, 38.87], [-4.25, 2.64, 36.4], [-1.97, 1.88, 36.4], [-1.97, 1.88, 33.94], [-2.73, 7.2, 33.94], [-4.25, 2.64, 31.47], [-1.97, 1.88, 31.47], [-1.97, 1.88, 29.01], [-1.19, 4.15, 28.98], [-4.17, 2.66, 26.51], [-1.97, 1.88, 26.7], [-6.53, 3.39, 48.68], [-4.25, 2.63, 48.63], [-1.21, 4.16, 46.27], [-6.53, 3.4, 46.29], [-6.52, 3.4, 43.8], [-7.28, 1.12, 43.8], [-4.25, 2.64, 41.33], [-6.52, 3.4, 41.33], [-6.52, 3.4, 38.87], [-5.77, 5.68, 38.87], [-1.21, 4.16, 36.4], [-6.52, 3.4, 36.4], [-6.52, 3.4, 33.94], [-7.28, 1.12, 33.94], [-1.21, 4.16, 31.47], [-6.52, 3.4, 31.47], [-6.52, 3.39, 28.97], [-5.77, 5.68, 28.94], [-1.27, 4.19, 26.62], [-6.51, 3.41, 26.48], [-5.01, 0.36, 48.68], [-2.73, 7.19, 48.63], [-7.28, 1.12, 46.27], [-5.01, 0.36, 46.29], [-5.01, 0.36, 43.8], [-5.77, 5.68, 43.8], [-2.73, 7.2, 41.33], [-5.01, 0.36, 41.33], [-5.01, 0.36, 38.87], [-4.25, 2.64, 38.87], [-7.28, 1.12, 36.4], [-5.01, 0.36, 36.4], [-5.01, 0.36, 33.94], [-5.77, 5.68, 33.94], [-7.28, 1.12, 31.47], [-5.01, 0.36, 31.47], [-5.01, 0.37, 28.97], [-4.27, 2.62, 28.97], [-7.37, 1.09, 26.5], [-5.02, 0.34, 26.47]], "relaxed_positions_A": [[-5.7, 1.9, 7.32], [-0.21, 1.9, 7.52], [-7.39, 5.7, 7.52], [-0.0, 0.0, 8.91], [-0.0, 3.8, 8.91], [-5.7, 3.78, 10.26], [-1.9, 3.82, 10.26], [-5.7, 1.9, 11.62], [-1.9, 1.9, 11.6], [0.0, 1.9, 12.94], [0.0, 5.7, 12.94], [-3.8, 3.8, 14.29], [0.0, 3.8, 14.29], [-5.7, 3.8, 15.63], [-1.9, 3.8, 15.63], [-5.7, 1.9, 16.97], [-1.9, 1.9, 16.97], [0.0, 1.9, 18.31], [0.0, 5.7, 18.31], [-3.76, 3.8, 19.65], [-0.04, 3.8, 19.65], [-5.7, 3.81, 20.91], [-1.9, 3.82, 21.06], [-1.89, 5.71, 22.48], [-1.92, 1.9, 22.4], [-7.53, 1.55, 23.63], [-7.48, 5.52, 23.75], [-6.83, 3.48, 24.54], [-1.9, 5.7, 7.32], [-4.01, 5.7, 7.52], [-3.59, 1.9, 7.52], [-3.8, 3.8, 8.91], [-3.8, 0.0, 8.91], [-1.9, 7.58, 10.26], [-5.7, 0.02, 10.26], [-1.9, 5.7, 11.62], [-5.7, 5.7, 11.6], [-3.8, 5.7, 12.94], [-3.8, 1.9, 12.94], [0.0, 0.0, 14.29], [-3.8, 0.0, 14.29], [-1.9, 0.0, 15.63], [-5.7, 0.0, 15.63], [-1.9, 5.7, 16.97], [-5.7, 5.7, 16.97], [-3.8, 5.7, 18.31], [-3.8, 1.9, 18.31], [-0.04, 7.6, 19.65], [-3.76, 7.59, 19.65], [-1.9, 7.58, 21.05], [-5.69, 7.57, 20.92], [-5.71, 1.9, 22.17], [-5.68, 5.69, 22.28], [-3.88, 5.88, 23.75], [-3.91, 2.23, 23.65], [-4.66, 0.29, 24.53], [-3.49, 4.91, 48.7], [-1.21, 4.15, 48.65], [-5.76, 5.67, 46.29], [-3.49, 4.91, 46.3], [-3.48, 4.91, 43.82], [-4.24, 2.64, 43.82], [-1.21, 4.15, 41.35], [-3.48, 4.91, 41.35], [-3.48, 4.91, 38.89], [-2.72, 7.19, 38.89], [-5.76, 5.67, 36.42], [-3.48, 4.91, 36.42], [-3.48, 4.91, 33.96], [-4.24, 2.64, 33.96], [-5.76, 5.67, 31.49], [-3.48, 4.91, 31.49], [-3.51, 4.92, 29.05], [-2.75, 7.2, 29.02], [-5.76, 5.68, 26.52], [-3.46, 4.88, 26.78], [-0.45, 6.43, 48.7], [-5.76, 5.67, 48.65], [-2.72, 7.19, 46.29], [-0.45, 6.43, 46.3], [-0.45, 6.43, 43.82], [-1.21, 4.15, 43.82], [-5.76, 5.67, 41.35], [-0.45, 6.43, 41.35], [-0.45, 6.43, 38.89], [-7.28, 1.12, 38.89], [-2.72, 7.19, 36.42], [-0.45, 6.43, 36.42], [-0.45, 6.43, 33.96], [-1.21, 4.15, 33.96], [-2.72, 7.19, 31.49], [-0.45, 6.43, 31.49], [-0.42, 6.43, 29.05], [-7.26, 1.14, 29.0], [-2.66, 7.14, 26.64], [-0.48, 6.46, 26.78], [-1.97, 1.87, 48.7], [-7.28, 1.11, 48.65], [-4.24, 2.63, 46.29], [-1.97, 1.87, 46.3], [-1.97, 1.88, 43.82], [-2.72, 7.19, 43.82], [-7.28, 1.12, 41.35], [-1.97, 1.88, 41.35], [-1.97, 1.88, 38.89], [-1.21, 4.15, 38.89], [-4.24, 2.64, 36.42], [-1.97, 1.88, 36.42], [-1.97, 1.88, 33.96], [-2.72, 7.19, 33.96], [-4.24, 2.64, 31.49], [-1.97, 1.88, 31.49], [-1.96, 1.87, 29.03], [-1.18, 4.15, 29.01], [-4.16, 2.67, 26.52], [-1.96, 1.88, 26.72], [-6.52, 3.39, 48.7], [-4.25, 2.63, 48.65], [-1.2, 4.15, 46.29], [-6.52, 3.39, 46.3], [-6.52, 3.39, 43.82], [-7.28, 1.12, 43.82], [-4.24, 2.64, 41.35], [-6.52, 3.39, 41.35], [-6.52, 3.39, 38.89], [-5.76, 5.67, 38.89], [-1.21, 4.15, 36.42], [-6.52, 3.39, 36.42], [-6.52, 3.39, 33.96], [-7.28, 1.12, 33.96], [-1.21, 4.15, 31.49], [-6.52, 3.39, 31.49], [-6.52, 3.38, 29.0], [-5.76, 5.67, 28.98], [-1.27, 4.2, 26.65], [-6.5, 3.41, 26.49], [-5.0, 0.35, 48.7], [-2.73, 7.19, 48.65], [-7.28, 1.11, 46.29], [-5.01, 0.36, 46.3], [-5.0, 0.36, 43.82], [-5.76, 5.67, 43.82], [-2.72, 7.19, 41.35], [-5.0, 0.36, 41.35], [-5.0, 0.36, 38.89], [-4.24, 2.64, 38.89], [-7.28, 1.12, 36.42], [-5.0, 0.36, 36.42], [-5.0, 0.36, 33.96], [-5.76, 5.67, 33.96], [-7.28, 1.12, 31.49], [-5.0, 0.36, 31.49], [-5.01, 0.37, 29.0], [-4.27, 2.61, 29.0], [-7.37, 1.08, 26.51], [-5.02, 0.34, 26.48]], "largest_force_eV_per_A": 0.047}, "notes_on_the_results": {"warnings": ["ZnS's bare levels, and so the dipole, are those of its partly filled plane, and may be far from a real surface's. So may the line-up, where the crystals hardly bond."]}, "run_times": ["structure search with the learned potential PET-MAD and D3 (156 atoms): 171 s on 16 vCPUs (AMD EPYC).", "r²SCAN+rVV10 potentials and edges of a bulk crystal in our DFT code, 2 runs (2 atoms): 4 s each on 16 vCPUs (AMD EPYC).", "HSE06 band edges of a bulk crystal in our DFT code, 2 runs (2 atoms): 5 to 9 s each on 16 vCPUs (AMD EPYC, Intel Xeon).", "r²SCAN+rVV10 relaxation of a slab in our DFT code, 5 runs (56 to 156 atoms): 29 to 360 s each on 16 vCPUs (AMD EPYC, Intel Xeon).", "r²SCAN+rVV10 single point of a slab in our DFT code, 5 runs (56 to 156 atoms): 27 to 555 s each on 16 vCPUs (AMD EPYC)."]}